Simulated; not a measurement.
{"title": "Diffusion of N through W, as an interstitial", "series": ["Light impurities in W, between the sites", "N in elemental metals, between the sites"], "method": "Plane-wave PAW DFT in VASP 6.6.1, in a neutral periodic cell of the ideal crystal, of fixed size, with no spin–orbit coupling. The supercells have no spin, though PBEsol tested the guest's main structures for a moment. The learned potentials PET-OMat-S 1.0 and PET-MAD-S 1.6 proposed structures and shaped the optimiser's steps, and give none of the values. r²SCAN relaxed them with quicker settings: a coarse 2×2×2 k-mesh, a smearing of 0.2 eV, a cutoff of 400 eV, and softer PAW datasets, some with fewer semicore shells. Those also gave the guest's force constants, by central differences with the host held still. Its final energies are single points at 500 eV, with the recommended or harder datasets, on a 5×5×5 mesh in the coarse mesh's density (Harris's energy), extrapolated from a smearing of 0.1 eV to none. For those each structure was given any symmetry that it had within 0.1 Å, and stretched to those datasets' lattice, which was relaxed at 800 eV. r²SCAN+rVV10, PBEsol and RPBE gave single points at those structures on the coarse mesh, stretched to each one's own lattice (for r²SCAN+rVV10 only to first order, by the pressure), and take r²SCAN's correction for the mesh and its force constants. Each relaxed its own gases and elements.", "search": "Between them the potentials found 3 forms and tried 25 paths. r²SCAN's runs on those that could matter numbered 2 for single points, 1 for relaxations and 1 for searches for saddles. Each new saddle that converged was followed down to its ends. Twenty random cases were searched again, harder and from another seed but with the same potentials. They gave no path that was over 0.02 eV (1%) lower. The guest may push out a host atom that stays near, but the crystal has no other defect. In a real film, grain boundaries are often much faster than the lattice.", "definitions": "A migration barrier is the highest saddle of the lowest path found on which the guest can travel without end in those directions, over its lowest form. Directions are on the conventional cell's three axes. The diffusivity is a lone interstitial's, from harmonic transition-state theory for each hop found, summed over the crystal's network of them. It counts only the guest's own vibrations, and leaves out the host's, tunnelling, recrossing, expansion, melting and changes of phase. The theory fails where a barrier is under a few kT, and an error of 0.1 eV is 0.75 decades at 400 °C. The activation energy and D₀ are those of the tangent to ln D against 1/kT. The permeability is the interstitials' steady flux times a film's thickness, with 1 bar of each named gas on one side and no guest on the other. It assumes a dilute solution, surfaces in equilibrium with the gases, and that no compound of the guest forms, so under a reactive gas it's only a coefficient, to be scaled down to the guest's real activity. A relaxation volume is the defect's swelling of the crystal at a fixed shape: the rise in the cell's pressure times its volume, over the bulk modulus for an even scaling of the perfect crystal. A free crystal's can differ much where the crystal is anisotropic or its atoms shift under pressure, and a small one even in sign. The strain energy is roughly what the even swelling would release, and hasn't been taken off.", "known_errors": "The main method was set against measurements of B, C, N or O in metals, few of which are the metals of chips: 17 activation energies were off by 11% on average (0.16 eV, at worst 0.59, and 8 too high), and their changes between hosts by 43%, with the right sign in 26 of the 27 large ones; 14 diffusivities were off by 1.3 decades on average (at worst 2.8, and 2 too high). That missed our marks for the diffusivities. Any other quantity here is unchecked. In tests, a still finer mesh moved barriers by up to 0.04 eV (3%) in eight cases, harder datasets at 600 eV by up to 0.01 eV (1%) in six, and a self-consistent density by as much in five. The fine mesh's own correction can be 0.2 eV (about 10%), so the path that the coarse one chose may not be quite the lowest. The cell's size wasn't tested. Relaxation volumes come from the coarse mesh, and were up to 12% off for five interstitials, and probably about 20% for copper's vacancy, though one doubtful test gave 50%. A hop that seemed to lie well under the highest had only one single point, which can miss its top.", "host": {"name": "W", "structure": "body-centred cubic", "space_group": "Im-3m (229)", "r²SCAN lattice constants, Å": [3.173, 3.173, 3.173], "r²SCAN bulk modulus, under a uniform stretch with no relaxation, GPa": 321, "supercell": "108 sites, about 13 Å or more from their images"}, "traps": "In r²SCAN, a vacancy binds this guest by 2.62 eV. Such traps lower the effective diffusivity, but not the steady permeation by interstitials.", "values": {"migration barrier in all three dimensions, eV": {"static": {"r²SCAN": 0.85, "r²SCAN+rVV10": 0.88, "PBEsol": 0.78, "RPBE": 0.72}, "with zero-point energies": {"r²SCAN": 0.83, "r²SCAN+rVV10": 0.86, "PBEsol": 0.76, "RPBE": 0.7}}, "agreement": "r²SCAN, r²SCAN+rVV10, PBEsol and RPBE put the lowest static barrier from 0.72 to 0.88 eV, a spread of 19% of r²SCAN's value.", "diffusivity": {"log₁₀ D, with D in m²/s": {"100 °C": {"r²SCAN": -18.3, "r²SCAN+rVV10": -18.7, "PBEsol": -17.4, "RPBE": -16.6}, "400 °C": {"r²SCAN": -13.2, "r²SCAN+rVV10": -13.4, "PBEsol": -12.7, "RPBE": -12.3}, "800 °C": {"r²SCAN": -10.9, "r²SCAN+rVV10": -11.0, "PBEsol": -10.5, "RPBE": -10.3}}, "activation energy at 400 °C, eV": {"r²SCAN": 0.85, "r²SCAN+rVV10": 0.87, "PBEsol": 0.78, "RPBE": 0.72}, "log₁₀ D₀ at 400 °C, with D₀ in m²/s": {"r²SCAN": -6.9, "r²SCAN+rVV10": -6.9, "PBEsol": -6.9, "RPBE": -6.9}}, "log₁₀ of the permeability, in atoms m⁻¹ s⁻¹": {"under N₂": {"100 °C": {"r²SCAN": -13.8, "r²SCAN+rVV10": -12.7, "PBEsol": -8.1, "RPBE": -16.1}, "400 °C": {"r²SCAN": 0.3, "r²SCAN+rVV10": 1.0, "PBEsol": 3.5, "RPBE": -0.9}, "800 °C": {"r²SCAN": 7.0, "r²SCAN+rVV10": 7.4, "PBEsol": 8.9, "RPBE": 6.2}}, "under NH₃ and H₂": {"100 °C": {"r²SCAN": -17.1, "r²SCAN+rVV10": -16.1, "PBEsol": -14.7, "RPBE": -17.2}, "400 °C": {"r²SCAN": 1.1, "r²SCAN+rVV10": 1.7, "PBEsol": 2.4, "RPBE": 1.0}, "800 °C": {"r²SCAN": 9.7, "r²SCAN+rVV10": 10.1, "PBEsol": 10.5, "RPBE": 9.7}}}}, "the lowest form, in r²SCAN": {"form": "The guest lies 1.59 Å from the nearest site, which is one of W.", "guest's nearest atoms' distances, Å": {"W": [1.93, 1.93, 2.21, 2.21, 2.21, 2.21]}, "guest's Bader charge, e": -1.61, "guest's Bader volume, Å³": 8.3, "quanta of the guest's vibrations, meV": [46, 46, 115], "relaxation volume, Å³": 7.5, "strain energy of the fixed cell, eV": 0.03, "atoms around the guest (x y z from it, Å)": "W 0.00 -1.93 0.00; W 0.00 1.93 0.00; W -1.56 0.00 -1.56; W 1.56 0.00 1.56; W -1.56 0.00 1.56; W 1.56 0.00 -1.56; W 0.00 1.61 3.17; W -3.17 1.61 0.00"}, "the highest saddle for travel in all three dimensions, in r²SCAN": {"on a hop in which": "the guest moves 1.59 Å", "form": "The guest lies 1.77 Å from the nearest site, which is one of W.", "guest's nearest atoms' distances, Å": {"W": [1.95, 1.95, 1.95, 1.95]}, "guest's Bader charge, e": -1.49, "guest's Bader volume, Å³": 8.3, "quanta of the guest's vibrations across the path, meV": [87, 87], "relaxation volume, Å³": 8.9, "strain energy of the fixed cell, eV": 0.05, "atoms around the guest (x y z from it, Å)": "W 0.82 0.00 -1.77; W -0.82 1.77 0.00; W 0.82 0.00 1.77; W -0.82 -1.77 0.00; W 2.40 -1.60 0.00; W -2.40 0.00 -1.60; W -2.40 0.00 1.60; W 2.40 1.60 0.00"}, "path": {"about": "These hops can be repeated without end, with any steps between forms that differ by under 0.35 Å, which are taken to have no barrier and aren't listed. Energies here are r²SCAN's with the quicker settings, which can be 0.1 eV or more off, over form A, which is the lowest. A form with no energy wasn't fully relaxed in DFT, and its shape may be a learned potential's.", "forms": {"A": {"energy, eV": 0.0, "form": "The guest lies 1.59 Å from the nearest site, which is one of W.", "guest's nearest atoms' distances, Å": {"W": [1.93, 1.93, 2.21, 2.21, 2.21, 2.21]}}}, "hops": [{"from": "A", "to": "A", "in which": "the guest moves 1.59 Å", "top, eV": 0.89}]}, "run_times": ["a perfect crystal, relaxed in r²SCAN in VASP, 3 runs (1 atoms): 56 to 120 s each on 32 vCPUs (AMD EPYC).", "a perfect crystal, relaxed in PBEsol in VASP, 2 runs (1 atoms): 42 to 55 s each on 32 vCPUs (AMD EPYC).", "a perfect crystal, relaxed in RPBE in VASP, 2 runs (1 atoms): 82 to 168 s each on 32 vCPUs (AMD EPYC, Intel Xeon).", "a perfect crystal, relaxed in r²SCAN+rVV10 in VASP, 2 runs (1 atoms): 68 to 73 s each on 32 vCPUs (AMD EPYC).", "a reference gas, relaxed in r²SCAN in VASP, with its vibrations, 3 runs (2 to 4 atoms): 197 to 542 s each on 16 vCPUs (AMD EPYC).", "a reference gas, relaxed in PBEsol in VASP, with its vibrations, 3 runs (2 to 4 atoms): 131 to 211 s each on 16 vCPUs (AMD EPYC).", "a reference gas, relaxed in RPBE in VASP, with its vibrations, 3 runs (2 to 4 atoms): 90 to 210 s each on 16 vCPUs (AMD EPYC).", "a reference gas, relaxed in r²SCAN+rVV10 in VASP, with its vibrations, 3 runs (2 to 4 atoms): 550 to 1,448 s each on 16 vCPUs (AMD EPYC).", "single points in r²SCAN and r²SCAN+rVV10 in VASP, with Bader charges by critic2, and r²SCAN's levels on the fine mesh, 3 runs (108 to 109 atoms): 3,841 to 5,729 s each on 32 vCPUs (AMD EPYC, Intel Xeon).", "a PBEsol single point in VASP, on the coarse mesh, 3 runs (108 to 109 atoms): 1,123 to 1,577 s each on 16 vCPUs (AMD EPYC, Intel Xeon).", "a RPBE single point in VASP, on the coarse mesh, 3 runs (108 to 109 atoms): 1,364 to 1,736 s each on 16 vCPUs (AMD EPYC).", "a search for forms and paths with the learned potential PET-OMat-S 1.0, which only proposes structures (109 atoms): 287 s on 8 vCPUs (Intel Xeon).", "a search for forms and paths with the learned potential PET-MAD-S 1.6, which only proposes structures (109 atoms): 842 s on 8 vCPUs (AMD EPYC).", "the choice of the next runs, with any further paths from the learned potential PET-OMat-S 1.0, 3 runs: 2 to 3 s each on 4 vCPUs (AMD EPYC, Intel Xeon).", "a r²SCAN single point in VASP, to screen a proposed structure, 2 runs (109 atoms): 1,052 to 1,922 s each on 16 vCPUs (AMD EPYC).", "a r²SCAN relaxation in VASP, with the guest's force constants (109 atoms): 3,638 s on 32 vCPUs (Intel Xeon).", "a r²SCAN search for a saddle in VASP, with the guest's force constants and a descent to its ends (109 atoms): 4,778 s on 32 vCPUs (Intel Xeon).", "PBEsol single points in VASP, with and without spin, 2 runs (109 atoms): 3,268 to 4,843 s each on 16 vCPUs (AMD EPYC, Intel Xeon)."]}